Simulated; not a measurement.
{"series": "Core-level shifts of the host's atoms around a guest on a site of C next to Sc on a site of Si in 4H-SiC", "what_changes": "the guest and the charge, and with them at times the shape or the kind of site", "about": "These values are gathered from the members' own records, and the series may have further members that aren't given here. A pair of members is compared in the methods that have both. The methods disagree on it if two put it in opposite orders, each by more than any stated margin, and it's otherwise too close to tell if one is within that margin. Signs are counted likewise. A percentage is null where the mean size is within the margin. Agreement between methods doesn't show that they're right.", "quantities": [{"quantity": "the Si 2p shift of the defect's own Si, or else of the one whose bonds it changes most, or if our count of bonds finds none, of the one within 5.5 Å that has the largest initial-state shift, against its own site in the perfect crystal (or, if it's on none, the mean of the sites), in eV", "methods_and_checks": ["Each is a ΔSCF shift in VASP, with a whole core hole, on r²SCAN's structure in a cell of 160 sites, and is positive for a higher binding energy. A small v is a vacancy. This method missed its lab check: r²SCAN's shifts of hosts' atoms were a mean 56% off those measured for the same bonds at surfaces, at interfaces and in films, mostly too large at charged defects and too small at neutral ones, and its shifts of guests were 89% off. That of Si–H in silicon had the wrong sign, and no metal's line was checked. In our tests on a few gas molecules, the frozen core of this PAW file for Si made Si 2p shifts about 10% larger than all-electron ΔSCF's in PySCF with bonds to F or Cl, and about 20% with bonds to O."], "members": [{"member": "B_C–Sc_Si(0)", "note": "The Si is on or near a site of its own, 1.9 Å from the nearest part of the defect, and has 3 C at 1.86 to 1.91 Å and 1 B at 1.91 Å. The site of C that holds B is of kind 1 of 2, which has 4 Si at 1.88 to 1.90 Å in the perfect crystal. The site of Si that holds Sc is of kind 1 of 2, which has 4 C at 1.88 to 1.89 Å in the perfect crystal. Another Si's initial-state shift in r²SCAN is the other way, +0.20 eV against this one's -0.18.", "r²SCAN": -0.3, "HSE06": -0.24, "PBEsol": -0.29}, {"member": "Cl_C–Sc_Si(-2)", "note": "The Si is on or near a site of its own, 2.6 Å from the nearest part of the defect, and has 3 C at 1.85 to 1.86 Å and 3 Si at 2.43 to 2.51 Å. The site of C that holds Cl is of kind 1 of 2, which has 4 Si at 1.88 to 1.90 Å in the perfect crystal. The site of Si that holds Sc is of kind 1 of 2, which has 4 C at 1.88 to 1.89 Å in the perfect crystal.", "r²SCAN": -1.64, "HSE06": -1.7, "PBEsol": -1.5}, {"member": "Cl_C–Sc_Si(0)", "note": "The Si is on or near a site of its own, 2.7 Å from the nearest part of the defect, and has 3 C at 1.85 Å and 2 Si at 2.43 to 2.45 Å. The site of C that holds Cl is of kind 2 of 2, which has 4 Si at 1.89 Å in the perfect crystal. The site of Si that holds Sc is of kind 1 of 2, which has 4 C at 1.88 to 1.89 Å in the perfect crystal. Another Si's initial-state shift in r²SCAN is the other way, +1.00 eV against this one's -0.80.", "r²SCAN": -1.37, "HSE06": -1.44, "PBEsol": -1.17}, {"member": "F_C–Sc_Si(0)", "note": "The Si is on or near a site of its own, 1.6 Å from the nearest part of the defect, and has 1 F at 1.64 Å and 3 C at 1.83 to 1.84 Å. The site of C that holds F is of kind 2 of 2, which has 4 Si at 1.89 Å in the perfect crystal. The site of Si that holds Sc is of kind 2 of 2, which has 4 C at 1.89 to 1.90 Å in the perfect crystal.", "r²SCAN": 0.96, "HSE06": 0.97, "PBEsol": 0.86}, {"member": "O_C–Sc_Si(-1)", "note": "The Si is on or near a site of its own, 1.7 Å from the nearest part of the defect, and has 1 O at 1.67 Å and 3 C at 1.84 to 1.89 Å. The site of C that holds O is of kind 1 of 2, which has 4 Si at 1.88 to 1.90 Å in the perfect crystal. The site of Si that holds Sc is of kind 1 of 2, which has 4 C at 1.88 to 1.89 Å in the perfect crystal. Another Si's initial-state shift in r²SCAN is the other way, -1.47 eV against this one's +0.33.", "r²SCAN": 0.48, "HSE06": 0.48, "PBEsol": 0.42}], "agreement": {"margin": 0.1, "all methods": {"on_each_member's_sign": {"agree": 5, "disagree": 0}, "on_each_pair's_order": {"agree": 10, "disagree": 0}}, "HSE06 against r²SCAN": {"on_each_member's_sign": {"agree": 5, "disagree": 0}, "on_each_pair's_order": {"agree": 10, "disagree": 0}, "mean_difference": -0.012, "mean_absolute_difference_as_percent_of_the_mean_size": 4.2, "mean_absolute_difference_in_changes_between_members_as_percent_of_their_mean_size": 4.7}, "PBEsol against r²SCAN": {"on_each_member's_sign": {"agree": 5, "disagree": 0}, "on_each_pair's_order": {"agree": 10, "disagree": 0}, "mean_difference": 0.038, "mean_absolute_difference_as_percent_of_the_mean_size": 10.7, "mean_absolute_difference_in_changes_between_members_as_percent_of_their_mean_size": 11.3}}}, {"quantity": "the C 1s shift of any C that is bonded to H, or else of the defect's own C, or else of the one whose bonds it changes most, or if our count of bonds finds none, of the one within 5.5 Å that has the largest initial-state shift, against its own site in the perfect crystal (or, if it's on none, the mean of the sites), in eV", "methods_and_checks": ["Each is a ΔSCF shift in VASP, with a whole core hole, on r²SCAN's structure in a cell of 160 sites, and is positive for a higher binding energy. A small v is a vacancy. This method missed its lab check: r²SCAN's shifts of hosts' atoms were a mean 56% off those measured for the same bonds at surfaces, at interfaces and in films, mostly too large at charged defects and too small at neutral ones, and its shifts of guests were 89% off. That of Si–H in silicon had the wrong sign, and no metal's line was checked."], "members": [{"member": "Cl_C–Sc_Si(+2)", "note": "The C is on or near a site of its own, 2.1 Å from the nearest part of the defect, and has 3 Si at 1.82 to 1.86 Å and 1 Sc at 2.06 Å. The site of C that holds Cl is of kind 2 of 2, which has 4 Si at 1.89 Å in the perfect crystal. The site of Si that holds Sc is of kind 1 of 2, which has 4 C at 1.88 to 1.89 Å in the perfect crystal. Another C's initial-state shift in r²SCAN is the other way, +1.38 eV against this one's -0.27.", "r²SCAN": -0.36, "HSE06": -0.37, "PBEsol": -0.3}, {"member": "F_C–Sc_Si(+2)", "note": "The C is on or near a site of its own, 2.1 Å from the nearest part of the defect, and has 3 Si at 1.83 to 1.84 Å and 1 Sc at 2.08 Å. The site of C that holds F is of kind 1 of 2, which has 4 Si at 1.88 to 1.90 Å in the perfect crystal. The site of Si that holds Sc is of kind 1 of 2, which has 4 C at 1.88 to 1.89 Å in the perfect crystal. Another C's initial-state shift in r²SCAN is the other way, +1.46 eV against this one's -0.17.", "r²SCAN": -0.24, "HSE06": -0.26, "PBEsol": -0.19}, {"member": "N_C–Sc_Si(0)", "note": "The C is on or near a site of its own, 2.1 Å from the nearest part of the defect, and has 3 Si at 1.83 Å and 1 Sc at 2.10 Å. The site of C that holds N is of kind 1 of 2, which has 4 Si at 1.88 to 1.90 Å in the perfect crystal. The site of Si that holds Sc is of kind 1 of 2, which has 4 C at 1.88 to 1.89 Å in the perfect crystal.", "r²SCAN": -0.99, "HSE06": -1.01, "PBEsol": -0.93}, {"member": "O_C–Sc_Si(+1)", "note": "The C is on or near a site of its own, 2.1 Å from the nearest part of the defect, and has 3 Si at 1.83 Å and 1 Sc at 2.09 Å. The site of C that holds O is of kind 1 of 2, which has 4 Si at 1.88 to 1.90 Å in the perfect crystal. The site of Si that holds Sc is of kind 1 of 2, which has 4 C at 1.88 to 1.89 Å in the perfect crystal. Another C's initial-state shift in r²SCAN is the other way, +0.98 eV against this one's -0.53.", "r²SCAN": -0.6, "HSE06": -0.62, "PBEsol": -0.55}, {"member": "P_C–Sc_Si(0)", "note": "The C is on or near a site of its own, 2.1 Å from the nearest part of the defect, and has 3 Si at 1.82 to 1.84 Å and 1 Sc at 2.08 Å. The site of C that holds P is of kind 2 of 2, which has 4 Si at 1.89 Å in the perfect crystal. The site of Si that holds Sc is of kind 1 of 2, which has 4 C at 1.88 to 1.89 Å in the perfect crystal. Another C's initial-state shift in r²SCAN is the other way, +0.75 eV against this one's -1.01.", "r²SCAN": -1.1, "HSE06": -1.12, "PBEsol": -1.03}, {"member": "S_C–Sc_Si(+1)", "note": "The C is on or near a site of its own, 2.1 Å from the nearest part of the defect, and has 3 Si at 1.82 to 1.85 Å and 1 Sc at 2.07 Å. The site of C that holds S is of kind 2 of 2, which has 4 Si at 1.89 Å in the perfect crystal. The site of Si that holds Sc is of kind 1 of 2, which has 4 C at 1.88 to 1.89 Å in the perfect crystal. Another C's initial-state shift in r²SCAN is the other way, +1.05 eV against this one's -0.63.", "r²SCAN": -0.72, "HSE06": -0.73, "PBEsol": -0.65}], "agreement": {"margin": 0.1, "all methods": {"on_each_member's_sign": {"agree": 6, "disagree": 0}, "on_each_pair's_order": {"agree": 13, "disagree": 0, "too_close_to_tell": 2}}, "HSE06 against r²SCAN": {"on_each_member's_sign": {"agree": 6, "disagree": 0}, "on_each_pair's_order": {"agree": 15, "disagree": 0}, "mean_difference": -0.0167, "mean_absolute_difference_as_percent_of_the_mean_size": 2.5, "mean_absolute_difference_in_changes_between_members_as_percent_of_their_mean_size": 1.3}, "PBEsol against r²SCAN": {"on_each_member's_sign": {"agree": 6, "disagree": 0}, "on_each_pair's_order": {"agree": 13, "disagree": 0, "too_close_to_tell": 2}, "mean_difference": 0.06, "mean_absolute_difference_as_percent_of_the_mean_size": 9.0, "mean_absolute_difference_in_changes_between_members_as_percent_of_their_mean_size": 2.5}}}]}